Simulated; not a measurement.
{"property": "how strain changes a point defect's energies", "host": "germanium", "formula": "Ge", "defect": "As on a site of Ge paired with Bi on a site of Ge", "symbol": "As_Ge–Bi_Ge", "method": "Plane-wave PAW DFT, in a supercell of 256 sites with one k-point away from Γ, Gaussian smearing of 0.01 eV and no symmetry, at 0 K and without vibrations, dispersion or spin–orbit coupling. Each charge starts from its own lowest site, structure and spin, which a search of many sites, rebonded shapes and random moves had found in r²SCAN and HSE06, without strain and with an older build. HSE06 relaxed the atoms to 0.005 eV/Å without strain, and to 0.01 at each strain of the series. DD-r²SCAN and r²SCAN each moved the atoms again, without strain. Each method has its own lattice and elastic constants, and its cutoff's middle is 390 eV in HSE06, 450 eV in DD-r²SCAN and 450 eV in r²SCAN. DD-r²SCAN is a dielectric-dependent global hybrid on r²SCAN, whose 5.8% of exact exchange is the inverse of r²SCAN's optical permittivity. Each relaxed cell was searched for lower electronic states. A strained one starts from the unstrained structure and magnetic order, so another form may come lower under strain. Dipoles come from the stress less the perfect supercell's, averaged over the defect's own symmetry. Charged formation energies have Kumagai and Oba's correction, with r²SCAN's static permittivity and its slope in the strain. Their dipoles take the band edge's own slope, in place of the program's estimated offset.", "known_error": "Against measurements, and as a share of their mean size, HSE06 missed the volumes of 12 dopants in Si, Ge, GaAs and diamond by 20% on average, the pressure shifts of 16 levels in Si, Ge, GaAs and InP by 19%, and the traceless dipoles of 6 defects in Si and diamond by 26%, with every clear sign right. Most of those levels' shifts are largely the band's own. No other host was checked, and so no oxide or nitride.", "definitions": "Strain and stress are positive in tension. The conventional cell's a lies along x and its b in the plane of x and y, and tensors are listed as xx, yy, zz, yz, xz and xy. The elastic dipole is minus the formation energy's slope in the strain, with the atoms' chemical potentials fixed. The relaxation volume is that energy's slope in the pressure, where 1 Å³ is 6.24 meV/GPa. It's the crystal's change of volume at a fixed number of sites. An atom's listed neighbours are only its nearest, and may leave out bonds that are over about a tenth longer. A charged defect's values depend on where its electrons go, and have the Fermi level tied to the valence band's top unless they name the conduction band. Where a strain splits either edge, dipoles and slopes take its mean, while the series takes the highest valence state and the lowest conduction one. Germanium's gap and conduction edge are taken at L, as in the real crystal, though a method can put Γ lower. Under biaxial strain the crystal is a film on the named plane with a free face, and under uniaxial stress a bar along the named direction with free sides, both by linear elasticity. Slopes are for the printed orientation under each equivalent plane or direction. The series takes at each sign the one that lowers the energy most, as if the defect could turn. Each charge is oriented and turned by itself, so the difference of two charges' printed slopes needn't be a level's.", "notes": ["In this host relaxation volumes, and the slopes that follow from them, depend on the supercell's size. In r²SCAN a larger supercell changed 9 of 13 tested states' relaxation volumes in this host by 12 to 36%.", "At the charge +2: In the search this pair lay above its separated parts at every Fermi level, so it isn't bound, and would last only while they can't move."], "host_crystal": {"space_group": "Fd-3m", "a_b_c_Å": {"HSE06": [5.686, 5.686, 5.686], "DD-r²SCAN": [5.667, 5.667, 5.667], "r²SCAN": [5.676, 5.676, 5.676]}, "volume_per_atom_Å3": {"HSE06": 22.98, "DD-r²SCAN": 22.75, "r²SCAN": 22.86}, "bulk_modulus_GPa": {"HSE06": 72, "DD-r²SCAN": 74, "r²SCAN": 72}, "elastic_constants_in_HSE06_GPa": {"C11": 128, "C12": 44, "C44": 68}, "band_gap_eV": {"HSE06": 0.74, "DD-r²SCAN": 0.67, "r²SCAN": 0.43}, "gap_under_pressure_meV_per_GPa": {"HSE06": 50.6, "DD-r²SCAN": 48.3, "r²SCAN": 46.5}, "dipole_to_add_per_unit_charge_for_the_conduction_band_in_HSE06_eV": [3.7, 3.7, 3.7, 0.0, 0.0, 0.0]}, "states": [{"charge": 2, "net_spin_μB": 0, "structure_in_HSE06": {"point_group_within_0.04_Å": "3m", "in_words": "One Bi has 3 Ge at 2.71 Å and 1 As at 2.72 Å, and lies on a site of Ge, which in the perfect crystal has 4 neighbours at a mean 2.46 Å. One As has 3 Ge at 2.50 Å and 1 Bi at 2.72 Å, and lies 0.18 Å from a site of Ge, which in the perfect crystal has 4 neighbours at a mean 2.46 Å.", "nearest_atoms_Å": ["Bi -0.79 0.78 -0.79", "As 0.79 -0.78 0.79", "Ge 2.17 -2.17 -0.77", "Ge -0.77 -2.17 2.17", "Ge 2.17 0.77 2.17", "Ge -2.31 2.31 0.85", "Ge -2.31 -0.85 -2.31", "Ge 0.85 2.31 -2.31"]}, "Bader_charges_and_volumes_in_HSE06": "Bi +0.14 e and 32.4 Å³; As -0.48 e and 27.1 Å³", "elastic_dipole_eV": {"HSE06": [9.3, 9.3, 9.3, 0.2, -0.2, 0.2], "DD-r²SCAN": [9.9, 9.9, 9.9, 0.2, -0.2, 0.2], "r²SCAN": [9.9, 9.9, 9.9, 0.2, -0.2, 0.2]}, "relaxation_volume_Å3": {"HSE06": 20.6, "DD-r²SCAN": 21.5, "r²SCAN": 22.2}, "relaxation_volume_with_the_Fermi_level_at_the_conduction_band_Å3": {"HSE06": 36.8, "DD-r²SCAN": 37.0, "r²SCAN": 37.1}, "slopes_of_the_formation_energy": {"meV_per_%_of_biaxial_strain": {"(0 0 1), (0 1 0), (1 0 0)": {"HSE06": -121, "DD-r²SCAN": -129, "r²SCAN": -129}}, "meV_per_%_of_strain_under_uniaxial_stress": {"[1 1 0], [1 0 -1], [0 1 1]": {"HSE06": -61, "DD-r²SCAN": -65, "r²SCAN": -65}, "[1 -1 0], [1 0 1], [0 1 -1]": {"HSE06": -58, "DD-r²SCAN": -61, "r²SCAN": -61}}}}, {"charge": 0, "net_spin_μB": 0, "structure_in_HSE06": {"point_group_within_0.04_Å": "3m", "in_words": "One Bi has 3 Ge at 2.71 Å, and lies 0.38 Å from a site of Ge, which in the perfect crystal has 4 neighbours at a mean 2.46 Å. One As lies between the sites, with 3 Ge at 2.45 Å. A site of Ge, which in the perfect crystal has 4 neighbours at a mean 2.46 Å, is empty, with 1 Bi at 2.08 Å and 3 Ge at 2.57 Å from its middle.", "nearest_atoms_Å": ["Bi -1.05 -1.05 1.05", "As 0.89 0.89 -0.89", "Ge 1.65 -1.31 -1.65", "Ge -1.31 1.65 -1.65", "Ge 1.65 1.65 1.31", "Ge 0.17 -2.76 2.76", "Ge -2.76 0.17 2.76", "Ge -2.76 -2.76 -0.17"]}, "Bader_charges_and_volumes_in_HSE06": "Bi +0.17 e and 33.5 Å³; As -0.47 e and 24.6 Å³", "elastic_dipole_eV": {"HSE06": [7.3, 7.3, 7.3, -1.5, -1.5, 1.5], "DD-r²SCAN": [8.0, 8.0, 8.0, -1.6, -1.6, 1.6], "r²SCAN": [8.0, 8.0, 8.0, -1.4, -1.4, 1.4]}, "relaxation_volume_Å3": {"HSE06": 16.2, "DD-r²SCAN": 17.5, "r²SCAN": 17.8}, "slopes_of_the_formation_energy": {"meV_per_%_of_biaxial_strain": {"(0 0 1), (0 1 0), (1 0 0)": {"HSE06": -96, "DD-r²SCAN": -105, "r²SCAN": -104}}, "meV_per_%_of_strain_under_uniaxial_stress": {"[1 1 0], [1 0 -1], [0 1 -1]": {"HSE06": -62, "DD-r²SCAN": -67, "r²SCAN": -65}, "[1 -1 0], [0 1 1], [1 0 1]": {"HSE06": -31, "DD-r²SCAN": -36, "r²SCAN": -36}}}}], "levels": [{"transition": "(+2/0)", "above_the_valence_band_eV": {"HSE06": 0.29, "DD-r²SCAN": 0.23, "r²SCAN": 0.11}, "growth_of_its_distance_from_the_valence_band_meV_per_GPa": {"HSE06": -14, "DD-r²SCAN": -13, "r²SCAN": -14}, "growth_of_its_distance_from_the_conduction_band_meV_per_GPa": {"HSE06": 64, "DD-r²SCAN": 61, "r²SCAN": 60}}], "agreement_of_the_methods": "Each of the defect's volumes and slopes has 3 methods. Of the 11 that aren't close to zero, they agree on every sign, and their range is a median 7% of the largest size. They agree on the order of the charges' volumes.", "series_in_HSE06": {"hydrostatic_pressure": {"volume_change_%": [-1.5, 0.0, 1.5], "pressure_GPa": [1.13, 0.0, -1.04], "band_gap_eV": [0.796, 0.74, 0.686], "charge_+2": {"change_in_formation_energy_meV": [140, 0, -135], "the_same_at_the_conduction_band_meV": [251, 0, -244], "mean_distance_from_Bi_to_its_3_nearest_Ge_Å": [2.695, 2.707, 2.72], "mean_distance_from_As_to_its_3_nearest_Ge_Å": [2.486, 2.499, 2.512]}, "charge_0": {"change_in_formation_energy_meV": [110, 0, -109], "mean_distance_from_Bi_to_its_3_nearest_Ge_Å": [2.701, 2.712, 2.722], "mean_distance_from_As_to_its_3_nearest_Ge_Å": [2.44, 2.449, 2.458]}, "(+2/0)_above_the_valence_band_eV": [0.278, 0.293, 0.306]}, "biaxial_strain_on_(0 0 1)_unless_another_is_named": {"strain_%": [-2.0, -1.0, 0.0, 1.0, 2.0], "stress_GPa": [-3.05, -1.47, 0.0, 1.36, 2.62], "volume_change_per_unit_strain": 1.3, "band_gap_eV": [0.715, 0.735, 0.74, 0.598, 0.45], "rise_of_the_valence_top_beyond_its_mean_slope_meV": [101, 48, 0, 91, 179], "what_spin–orbit_coupling_would_add_to_that_rise_meV": [1, 0, 0, -35, -54], "charge_+2": {"change_in_formation_energy_meV": [439, 216, 0, 61, 116], "the_same_at_the_conduction_band_meV": [388, 205, 0, -224, -465], "mean_distance_from_Bi_to_its_3_nearest_Ge_Å": [2.686, 2.696, 2.707, 2.718, 2.73], "mean_distance_from_As_to_its_3_nearest_Ge_Å": [2.477, 2.488, 2.499, 2.511, 2.522]}, "charge_0": {"change_in_formation_energy_meV": [172, 91, 0, -100, -208], "mean_distance_from_Bi_to_its_3_nearest_Ge_Å": [2.695, 2.703, 2.712, 2.72, 2.73], "mean_distance_from_As_to_its_3_nearest_Ge_Å": [2.433, 2.441, 2.449, 2.457, 2.466]}, "(+2/0)_above_the_valence_band_eV": [0.159, 0.231, 0.293, 0.213, 0.131]}, "uniaxial_stress_along_[1 1 0]_unless_another_is_named": {"strain_%": [-1.0, 0.0, 1.0], "stress_GPa": [-1.42, 0.0, 1.35], "volume_change_per_unit_strain": 0.64, "band_gap_eV": [0.639, 0.74, 0.616], "rise_of_the_valence_top_beyond_its_mean_slope_meV": [68, 0, 44], "what_spin–orbit_coupling_would_add_to_that_rise_meV": [-27, 0, -12], "charge_+2": {"direction": ["[1 -1 0]", null, "[1 1 0]"], "change_in_formation_energy_meV": [192, 0, 26], "the_same_at_the_conduction_band_meV": [-11, 0, -223], "mean_distance_from_Bi_to_its_3_nearest_Ge_Å": [2.704, 2.707, 2.715], "mean_distance_from_As_to_its_3_nearest_Ge_Å": [2.496, 2.499, 2.507]}, "charge_0": {"direction": ["[1 -1 0]", null, "[1 1 0]"], "change_in_formation_energy_meV": [28, 0, -65], "mean_distance_from_Bi_to_its_3_nearest_Ge_Å": [2.705, 2.712, 2.714], "mean_distance_from_As_to_its_3_nearest_Ge_Å": [2.442, 2.449, 2.45]}, "(+2/0)_above_the_valence_band_eV": [0.211, 0.293, 0.248]}}, "run_times": ["HSE06 relaxation and search for lower states of the perfect supercell, in the DFT code (256 atoms): 84 s on one H200.", "HSE06 relaxation and search for lower states, in the DFT code, 2 runs (256 atoms): 90 to 92 s each on one H100.", "HSE06 relaxations and searches for lower states under strain of the perfect supercell, in the DFT code, 4 runs (256 atoms): 146 to 266 s each on one H200.", "HSE06 relaxations and searches for lower states under strain, in the DFT code, 2 runs (256 atoms): 670 to 701 s each on one H100.", "DD-r²SCAN relaxation and search for lower states of the perfect supercell, in the DFT code (256 atoms): 108 s on one H200.", "DD-r²SCAN relaxation and search for lower states, in the DFT code, 2 runs (256 atoms): 109 to 116 s each on one H100.", "r²SCAN relaxation and search for lower states of the perfect supercell, in the DFT code (256 atoms): 252 s on 32 vCPUs (AMD EPYC).", "r²SCAN relaxation and search for lower states, in the DFT code, 2 runs (256 atoms): 431 to 614 s each on 32 vCPUs (AMD EPYC 9755, Intel Xeon 6975P-C)."]}